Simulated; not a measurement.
{"property": "cleavage with guests", "host": "CoSi2", "host_structure": "fluorite-type", "plane": "(1 1 1)", "guest": "S on Si sites", "coverage": "2.05 per nm², which is 1 in 4 of the plane's own cells", "series": ["The cleavage of fluorite-type CoSi2 on (1 1 1), with guests on Si sites, 1 in 4 cells", "The cleavage of fluorite-type CoSi2 on (1 1 1), with S on Si sites"], "definition": "The guests lie in an ordered sheet at the cut. The work of separation is the energy to part the crystal at a cut, per unit area, and so is the sum of the two new faces' energies. The rigid one moves the two sides apart with no atom relaxed, and the traction is its slope with the opening. The relaxed work's change for each guest is the guest's energy on the new face less that in the crystal, which is the segregation energy in Rice and Wang's theory of embrittlement. A negative one weakens the crystal. The number of guests is fixed, as in a fast fracture, and every cell is neutral. The relaxed work takes them from their lowest form in the crystal to their lowest on a face, and the rigid one parts the crystal as it has relaxed around them. The rigid values are those of one cut. The cut one layer further along, or one that leaves the guests on the other half, can be weaker. Other defects of the same atoms in the crystal, such as an interstitial guest beside a vacancy, weren't searched, and may be lower. The z axis is the plane's normal, so a slab's upper face is (1 1 1).", "method": "r²SCAN in VASP 6.6.1 (a patched build), on 48 sites that are 12.3 Å thick, in a cell of 7.51 × 7.51 Å at 60°, with about 12.5 Å of vacuum once they're apart. The learned potential PET-MAD ranked the plane's cuts, of which r²SCAN's lowest was taken, and searched the clean faces for a reconstruction in this cell. It then relaxed the guest from the faces' outermost Si sites, and from each sort of Si site in the crystal, in 22 relaxations. r²SCAN relaxed the lowest forms, and every value and structure here is DFT's. In the crystal the plane's lattice and the cell's lean were held, and its height relaxed on the coarser mesh, so the traction at no opening isn't quite zero. The guest was given no moment of its own in its relaxations. In the guest's relaxations, the host's own atoms were given moments only on a face whose clean form has some. Proposed forms in which a layer peels off were left out, since in a metastable crystal they begin another phase. So were clean faces on which the search's heat or hard shakes had put an atom on another element's site, or sunk one metal below another, which takes diffusion. The slab's middle, with 16 of its atoms, was held as in the crystal. The rest was relaxed on 12 k-points, and the energy is on 36 k-points, with Methfessel–Paxton smearing of 0.2 eV and, where its faces differ, a dipole correction. A relaxation had that only if the slab has a gap and its two vacuum levels differ by over 1 eV. The closed cell has the same points in the plane, and its cut was opened by lengthening its third vector, with fewer points along that as it opens, which can move the curve's tail by up to 3% of the work. All values are from plane waves to 600 eV and the PAW datasets Co_sv_GW, Si and S_h. Stresses were corrected for the basis's Pulay stress. Moments, parallel on each face, were tried on any d elements among the atoms that lose bonds. A magnetic state is given if it's over 4 meV lower, so where moments are just setting in, a traction can be too high by a few per cent of the peak. PBEsol, RPBE and r²SCAN+rVV10 repeated the key energies, and the traction at r²SCAN's peak, as single points on its structures, strained to their own lattices, but for r²SCAN+rVV10, which is on r²SCAN's. The other functionals had the starting moments of r²SCAN's magnetic states, and tried no others. Bader's charges are from critic2. Neighbours are listed out to 2.81 Å, or to 1.22 times the nearest one's distance if that is more, and gaps are those on the k-mesh. There is no spin–orbit coupling, zero-point motion or temperature.", "known_errors": "Values of this sort haven't been checked against measurements. In a few tests, a finer k-mesh, a thicker slab or single points in a second code, our DFT code, moved a guest's change in the relaxed work by about 0.01 eV, or under 1% of its cell's work. A harder search of 9 random cases moved none by over 0.01 eV. Those forms are included, but a face, or a guest on a site, may have a lower one too. The changes in the rigid work and the traction depend far more on the guest's form, and on how it lies to the cut: with N in AlN, two equally low forms give the first as 0.0 and −1.0 eV. ", "change_in_the_relaxed_work_eV_per_guest": {"r2SCAN": -1.87, "PBEsol": -1.71, "RPBE": -1.8, "r2SCAN+rVV10": -1.84}, "agreement_on_that_change": "The methods agree on the sign. They span 0.16 eV, or 9% of their mean size.", "change_in_the_relaxed_work_percent": {"r2SCAN": -18.3, "PBEsol": -16.3, "RPBE": -21.8, "r2SCAN+rVV10": -15.7}, "change_in_the_rigid_work_eV_per_guest": {"r2SCAN": -1.89, "PBEsol": -1.71, "RPBE": -1.8, "r2SCAN+rVV10": -1.86}, "change_in_the_peak_traction_percent": {"r2SCAN": -13.8, "PBEsol": -11.5, "RPBE": -13.7, "r2SCAN+rVV10": -13.5}, "agreement_on_the_traction's_change": "The methods agree on the sign. They span 2.3 percentage points, or 18% of their mean size.", "relaxed_work_of_separation_J_per_m2": {"with_guests": {"r2SCAN": 2.74, "PBEsol": 2.86, "RPBE": 2.05, "r2SCAN+rVV10": 3.24}, "clean": {"r2SCAN": 3.36, "PBEsol": 3.42, "RPBE": 2.63, "r2SCAN+rVV10": 3.84}}, "peak_traction_GPa": {"with_guests": {"r2SCAN": 26.5, "PBEsol": 25.8, "RPBE": 21.7, "r2SCAN+rVV10": 27.5}, "clean": {"r2SCAN": 30.7, "PBEsol": 29.2, "RPBE": 25.2, "r2SCAN+rVV10": 31.8}}, "cut": {"bonds_broken_in_the_cell": "8 Co–Si of 2.30 Å, 12 Si–Si of 2.66 Å", "outermost_atoms": "4 Si on both faces", "gap_between_its_atomic_planes_ang": 1.53}, "perfect_crystal_r2SCAN": {"space_group": "Fm-3m (225)", "conventional_cell_to_which_the_indices_refer": {"a_ang": 5.313}, "atoms": [{"element": "Si", "neighbours_ang": "4 Co at 2.300, 6 Si at 2.656", "bader_charge_e": 0.61}, {"element": "Co", "neighbours_ang": "8 Si at 2.300", "bader_charge_e": -1.22}]}, "guest_in_the_crystal_r2SCAN": {"distance_from_the_cut's_middle_ang": 0.82, "neighbours_ang": "1 Co at 2.206, 3 Co at 2.218, 3 Si at 2.729, 3 Si at 2.759", "bader_charge_e": -0.65, "expansion_along_the_normal_ang": -0.01, "starts_on_the_coarser_mesh": [{"start": "one of the search's", "ended": "as the one given"}], "structure": {"cell_ang": [[7.513, 0.0, 0.0], [3.757, 6.507, 0.0], [-3.757, -2.169, 12.26]], "atoms_ang": ["Si 0.000 0.000 0.779", "Co 1.875 1.083 1.550", "Si -1.887 -1.089 2.285", "Si 1.878 1.084 3.851", "Co 3.757 2.169 4.602", "Si 0.000 0.000 5.366", "Si 3.757 2.169 6.894", "Co 5.636 3.254 7.647", "Si 1.885 1.088 8.432", "Si 5.692 3.286 9.908", "Co 7.513 4.338 10.729", "Si 1.939 3.219 0.826", "Co 3.757 4.342 1.550", "Si 0.000 2.179 2.285", "Si 3.757 4.339 3.851", "Co 5.640 5.419 4.581", "Si 1.877 3.254 5.348", "Si 5.627 5.427 6.888", "Co 7.513 6.506 7.647", "Si 3.757 4.330 8.432", "Si 7.513 6.441 9.908", "Co 9.334 7.624 10.767", "Si 5.640 5.420 11.503", "Si 3.757 0.070 0.826", "Co 5.638 1.083 1.550", "Si 1.887 -1.089 2.285", "Si 5.636 1.084 3.851", "Co 7.513 2.175 4.581", "Si 3.757 -0.002 5.348", "Si 7.513 2.160 6.888", "Co 9.391 3.254 7.647", "Si 5.628 1.088 8.432", "Si 9.335 3.286 9.908", "Co 11.270 4.272 10.767", "Si 7.513 2.174 11.503", "Si 5.575 3.219 0.826", "Co 7.513 4.338 1.420", "Si 3.757 2.169 2.328", "Si 7.513 4.338 3.786", "Co 9.386 5.419 4.581", "Si 5.636 3.254 5.348", "Si 9.400 5.427 6.888", "Co 11.270 6.507 7.699", "Si 7.513 4.338 8.394", "Si 11.270 6.507 10.004", "Co 13.206 7.624 10.767", "Si 9.387 5.420 11.503", "S 3.757 2.169 11.474"]}}, "guest_on_a_face_r2SCAN": {"face": "upper", "height_over_the_host's_outermost_atom_ang": 0.14, "neighbours_ang": "3 Co at 2.222, 3 Si at 2.712", "bader_charge_e": -0.6, "work_function_eV": {"upper_face": 5.03, "lower_face": 5.22}, "starts_on_the_coarser_mesh": [{"start": "one of the search's", "ended": "as the one given"}], "structure": {"cell_ang": [[7.513, 0.0, 0.0], [3.757, 6.507, 0.0], [0.0, 0.0, 23.2]], "atoms_ang": ["Si 0.000 -0.001 6.383", "Co 1.878 1.083 7.027", "Si -1.879 -1.086 7.786", "Si 1.883 1.086 9.327", "Co 3.757 2.168 10.084", "Si 0.000 -0.001 10.851", "Si 3.757 2.168 12.385", "Co 5.635 3.253 13.151", "Si 1.876 1.082 13.911", "Si 5.678 3.277 15.398", "Co 7.514 4.337 16.230", "Si 1.881 3.251 6.379", "Co 3.757 4.338 7.027", "Si 0.000 2.169 7.786", "Si 3.757 4.333 9.327", "Co 5.635 5.422 10.084", "Si 1.879 3.253 10.851", "Si 5.635 5.422 12.385", "Co 7.514 6.506 13.151", "Si 3.757 4.341 13.911", "Si 7.514 6.457 15.398", "Co 9.330 7.627 16.225", "Si 5.622 5.430 16.823", "Si 3.757 0.002 6.379", "Co 5.636 1.083 7.027", "Si 1.880 -1.086 7.786", "Si 5.631 1.086 9.327", "Co 7.514 2.168 10.084", "Si 3.757 -0.001 10.851", "Si 7.514 2.168 12.385", "Co 9.392 3.253 13.151", "Si 5.639 1.082 13.911", "Si 9.349 3.277 15.398", "Co 11.270 4.265 16.225", "Si 7.514 2.153 16.823", "Si 5.633 3.251 6.379", "Co 7.514 4.337 7.029", "Si 3.757 2.168 7.795", "Si 7.514 4.337 9.326", "Co 9.392 5.422 10.084", "Si 5.635 3.253 10.851", "Si 9.392 5.422 12.385", "Co 11.270 6.506 13.151", "Si 7.514 4.337 13.898", "Si 11.270 6.506 15.461", "Co 13.211 7.627 16.225", "Si 9.406 5.430 16.823", "S 3.757 2.168 16.959"]}}, "clean_slab_r2SCAN": {"work_function_eV": 5.18, "largest_move_from_the_crystal's_sites_ang": 0.13}, "rigid_opening_with_guests_r2SCAN": {"columns": ["opening_ang", "energy_J_per_m2", "traction_GPa"], "rows": ["0 | 0.0 | 0.08", "0.25 | 0.376 | 24.2", "0.4 | 0.76 | 26.5", "0.45 | 0.893 | 26.5", "0.65 | 1.4 | 24.0", "0.9 | 1.929 | 18.1", "1.4 | 2.503 | 5.96", "2.2 | 2.721 | 1.61", "apart | 2.863 | –"]}, "rigid_opening_clean_r2SCAN": {"columns": ["opening_ang", "energy_J_per_m2", "traction_GPa"], "rows": ["0 | 0.0 | 0.26", "0.25 | 0.413 | 27.4", "0.45 | 1.008 | 30.7", "0.65 | 1.592 | 27.8", "0.9 | 2.206 | 21.7", "1.4 | 2.965 | 8.74", "2.2 | 3.303 | 2.13", "apart | 3.483 | –"]}, "run_times": ["r²SCAN relaxation of the crystal, in VASP (3 atoms): 308 s on 16 vCPUs (AMD EPYC).", "a search of cuts and their faces on the learned potential PET-MAD (12 atoms): 137 s on 16 vCPUs (AMD EPYC).", "r²SCAN relaxation of a slab, in VASP (12 atoms): 351 s on 16 vCPUs (AMD EPYC).", "r²SCAN trial of moments, in VASP (12 atoms): 298 s on 16 vCPUs (AMD EPYC).", "r²SCAN relaxation of a slab, from a shake, in VASP (12 atoms): 1,042 s on 16 vCPUs (AMD EPYC).", "a search of faces in a wider cell on the learned potential PET-MAD (48 atoms): 254 s on 16 vCPUs (Intel Xeon).", "r²SCAN relaxation of a slab, in VASP, 2 runs (48 atoms): 538 to 1,379 s each on 32 vCPUs (AMD EPYC, Intel Xeon).", "r²SCAN trial of moments, in VASP (48 atoms): 1,519 s on 32 vCPUs (AMD EPYC).", "r²SCAN relaxation of a slab, from a shake, in VASP (48 atoms): 2,928 s on 32 vCPUs (AMD EPYC).", "a search of a guest's sites on the learned potential PET-MAD (48 atoms): 73 s on 16 vCPUs (Intel Xeon).", "r²SCAN single point of the closed cell, in VASP, 3 runs (48 atoms): 535 to 960 s each on 32 vCPUs (AMD EPYC, Intel Xeon).", "r²SCAN single point of a slab, in VASP, 4 runs (48 atoms): 1,134 to 2,944 s each on 32 vCPUs (AMD EPYC).", "r²SCAN single point of a partly opened cut, in VASP, 13 runs (48 atoms): 600 to 1,387 s each on 32 vCPUs (AMD EPYC, Intel Xeon).", "PBEsol relaxation of the crystal, in VASP (3 atoms): 21 s on 16 vCPUs (AMD EPYC).", "PBEsol single point of the closed cell, in VASP, 2 runs (48 atoms): 426 to 573 s each on 32 vCPUs (AMD EPYC).", "PBEsol single point of a slab, in VASP, 4 runs (48 atoms): 687 to 1,061 s each on 32 vCPUs (AMD EPYC, Intel Xeon).", "PBEsol single point of a partly opened cut, in VASP, 2 runs (48 atoms): 427 to 433 s each on 32 vCPUs (AMD EPYC).", "RPBE relaxation of the crystal, in VASP (3 atoms): 29 s on 16 vCPUs (AMD EPYC).", "RPBE single point of the closed cell, in VASP, 2 runs (48 atoms): 556 to 679 s each on 32 vCPUs (AMD EPYC).", "RPBE single point of a slab, in VASP, 4 runs (48 atoms): 578 to 844 s each on 32 vCPUs (AMD EPYC).", "RPBE single point of a partly opened cut, in VASP, 2 runs (48 atoms): 501 to 783 s each on 32 vCPUs (AMD EPYC).", "r²SCAN+rVV10 single point of the closed cell, in VASP, 2 runs (48 atoms): 872 to 1,139 s each on 32 vCPUs (AMD EPYC).", "r²SCAN+rVV10 single point of a slab, in VASP, 4 runs (48 atoms): 1,339 to 1,493 s each on 32 vCPUs (AMD EPYC, Intel Xeon).", "r²SCAN+rVV10 single point of a partly opened cut, in VASP, 2 runs (48 atoms): 1,108 to 1,111 s each on 32 vCPUs (AMD EPYC).", "r²SCAN relaxation of the crystal with its guest, in VASP (48 atoms): 1,085 s on 32 vCPUs (AMD EPYC)."]}